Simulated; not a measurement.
{"material": "R-3m B(01-12) on P4/nmm Ba₂OTe(001)", "family": "junctions of semiconductors and insulators", "design": {"substrate": "Ba2OTe", "film": "B", "fit": 1}, "method": "One abrupt interface between two stoichiometric slabs in vacuum, at 0 K, with the film strained to the substrate. Indices are on the axes of each space group's standard setting. Each crystal was relaxed beforehand in r²SCAN+rVV10 in VASP. The learned potential PET-MAD ranked its faces and endings, and with D3 chose the arrangement, and but for magnetic metals and some other magnets set the film's thinning and inner displacements and each slab's far face, which DFT holds as they are. r²SCAN+rVV10 in our DFT code (PAW, 480 eV, dipole correction) relaxed up to 6 Å on each side of the interface, and the same atoms of each slab alone, for up to three pairs of endings. The values are those of the pair with the highest work of separation less the cost of its two cuts, which is the potential's less what the bare slabs gain in DFT. Band edges are those of the unstrained bulk crystals in HSE06, plus any spin–orbit shift from r²SCAN in VASP, lined up by the atoms' potentials in each slab's middle, and followed to the interface along any field there.", "check_against_measurements": {"summary": "The valence offsets were compared with published measurements on 103 pairs, whatever face was measured, and the conduction offsets on 40, many of them derived from measured gaps. They were 0.91 and 0.93 eV off (root mean square). Half of the valence offsets were within 0.38 eV, but 19 missed by over 1 eV, and the worst by 3.9 eV. Sorted afterwards, those with a face that is said to be made neutral by a partly filled plane, or with a warning of a field, did no better than predicting no change, and those with a gap of over 6 eV were about 1.2 eV off. The work and the dipole are unchecked. About a fifth of the library was added after this comparison: most of its magnets, ordered alloys and semimetals, every crystal of over 24 atoms, and those with Pr, Nd or a noble gas.", "properties": {"valence offset": {"bar": "missed, with a mean error in a change of 0.92 eV, against a bar of 0.35 and 1.76 for predicting no change", "least_change_taken_as_resolved": "0.95 eV"}, "conduction offset": {"bar": "missed, with a mean error in a change of 0.70 eV, against a bar of 0.35 and 1.42 for predicting no change", "least_change_taken_as_resolved": "0.95 eV"}}}, "known_limit": "Our DFT code often warns that a k-mesh, which is shifted off Γ, lacks the crystal's symmetry. For 107 bulk crystals with that warning, the HSE06 gaps were within 0.1 eV of VASP's. Its effect on the slabs is untested.", "warnings": ["Nothing tests how far the two crystals would react in time, or whether this interface could be grown. Other faces, endings or oxygen contents can give very different values."], "substrate": {"formula": "Ba2OTe", "space_group": "P4/nmm", "lattice_lengths_A": [5.042, 5.042, 9.982], "face": "(001)", "cells_in_the_ending": 1, "outer_planes_before_relaxing": "Ba, Te at 0.4 Å, O at 2.4 Å", "on_the_relaxed_bare_face": "each element's outermost atom lies at a depth of 0.0 Å for Ba, 0.3 Å for Te and 2.4 Å for O", "hse06_gap_eV": 2.42, "r2scan_rvv10_gap_without_spin_orbit_coupling_eV": 2.1, "spin_orbit_coupling_included": true, "bare_ionisation_energy_eV": 4.45, "bare_electron_affinity_eV": 2.03}, "film": {"formula": "B", "space_group": "R-3m", "lattice_lengths_A": [4.896, 4.896, 12.508], "face": "(01-12)", "cells_in_the_ending": 1, "outer_planes_before_relaxing": "B, B₂ at 0.4 Å, B₂ at 1.0 Å, B₂ at 1.6 Å", "note": "The lattice lengths are the unstrained crystal's, and the bare levels the strained film's.", "hse06_gap_eV": 2.05, "r2scan_rvv10_gap_without_spin_orbit_coupling_eV": 1.59, "spin_orbit_coupling_included": false, "bare_ionisation_energy_eV": 5.49, "bare_electron_affinity_eV": 3.44}, "fit": "1 cell of B(01-12) on 1 of Ba₂OTe(001), with [01-1-1] along [100], in 25.4 Å² and 76 atoms; the film is strained by +3.0% and +0.1% in the plane and −0.5% along its normal", "values": {"valence_offset_eV": 1.21, "conduction_offset_eV": 0.85, "work_of_separation_J_per_m2": 1.12, "shortest_distance_across_A": 2.34, "interface_dipole_eV": 2.26, "alignment": "staggered (type II), with the lower conduction edge in Ba₂OTe and the higher valence edge in B"}, "standard_errors": {}, "definitions": {"valence_offset_eV": "The film's valence edge less the substrate's.", "conduction_offset_eV": "The film's conduction edge less the substrate's.", "work_of_separation_J_per_m2": "The energy to part the interface into two relaxed slabs, with the film still strained.", "shortest_distance_across_A": "The shortest distance between an atom of the substrate and one of the film.", "interface_dipole_eV": "How far joining raises the film's levels against the substrate's, from where a common vacuum level puts them."}, "search": ["the learned potential PET-MAD, with D3's dispersion, relaxed 32 placings, and has a work of separation of 1.25 J/m² for this one", "Ba₂OTe ends, before relaxing and in one cell of its face, in Ba, Te at 0.4 Å, O at 2.4 Å", "B ends, before relaxing and in one cell of its face, in B, B₂ at 0.4 Å, B₂ at 1.0 Å, B₂ at 1.6 Å"], "other_endings": [], "bonding": "shortest distance across 2.34 Å (B–Te, the film's atom first); contacts within 1.17 times their covalent radii and 0.7 Å of both atoms' shortest: B–Te 3.9 per nm² at 2.34 Å, B–Ba 7.9 per nm² at 2.92 Å", "structure": {"cell_A": [[5.042, 0.0, 0.0], [0.0, 5.042, 0.0], [0.0, 0.0, 50.4]], "symbols": "Ba Te O Ba Ba O Te Ba Ba Te O Ba Ba O Te Ba B B B B B B B B B B B B B B B B B B B B B B B B B B B B B B B B B B B B B B B B B B B B B B B B B B B B B B B B B B B B", "substrate_atoms": 16, "positions_from_the_learned_potential_A": [[0.0, 2.52, 7.66], [2.52, 0.0, 7.98], [0.0, 2.53, 10.04], [5.04, 5.04, 10.94], [2.51, 2.52, 10.94], [2.52, 0.0, 11.82], [0.0, 2.52, 13.9], [2.52, 0.0, 14.26], [0.0, 2.52, 17.57], [2.52, 0.0, 17.93], [0.0, 2.52, 20.01], [5.02, 0.0, 20.86], [2.52, 2.52, 20.86], [2.49, 5.04, 21.74], [0.03, 2.52, 23.65], [2.38, 5.04, 24.21], [4.01, 2.53, 42.74], [0.33, 1.71, 42.4], [0.33, 3.34, 42.4], [3.92, 0.91, 41.86], [3.92, 4.13, 41.86], [2.95, 2.53, 41.41], [1.34, 2.53, 41.3], [0.37, 4.0, 40.81], [0.38, 1.05, 40.81], [3.85, 3.4, 40.19], [3.85, 1.65, 40.19], [0.32, 2.53, 39.79], [1.34, 0.01, 39.47], [2.86, 4.16, 39.06], [2.86, 0.9, 39.07], [1.27, 3.59, 38.42], [1.27, 1.48, 38.43], [0.3, 0.0, 37.97], [3.68, 0.01, 37.83], [2.71, 1.46, 37.38], [2.71, 3.58, 37.38], [1.14, 0.89, 36.73], [1.15, 4.16, 36.72], [2.67, 0.01, 36.35], [3.69, 2.52, 35.97], [0.18, 1.64, 35.59], [0.17, 3.41, 35.59], [3.65, 1.07, 34.93], [3.65, 4.0, 34.93], [2.68, 2.52, 34.48], [1.02, 2.53, 34.34], [0.05, 3.98, 33.89], [0.05, 1.05, 33.89], [3.52, 3.41, 33.23], [3.53, 1.64, 33.23], [0.01, 2.53, 32.85], [1.03, 5.04, 32.47], [2.56, 4.16, 32.1], [2.55, 0.89, 32.1], [0.99, 3.59, 31.44], [0.99, 1.48, 31.44], [0.02, 0.0, 30.99], [3.4, 0.01, 30.85], [2.43, 1.46, 30.41], [2.43, 3.59, 30.41], [0.84, 0.9, 29.75], [0.84, 4.16, 29.75], [2.36, 0.01, 29.35], [3.37, 2.53, 29.08], [4.88, 1.66, 28.63], [4.89, 3.4, 28.63], [3.31, 1.07, 28.04], [3.31, 3.98, 28.04], [2.36, 2.53, 27.55], [0.72, 2.53, 27.38], [4.78, 4.13, 26.97], [4.78, 0.92, 26.97], [3.32, 3.34, 26.42], [3.32, 1.72, 26.43], [4.76, 2.53, 25.93]], "relaxed_positions_A": [[0.0, 2.52, 7.66], [2.52, 0.0, 7.98], [0.0, 2.53, 10.04], [5.04, 5.04, 10.94], [2.51, 2.52, 10.94], [2.52, 0.0, 11.82], [0.0, 2.52, 13.9], [2.52, 0.0, 14.26], [0.0, 2.52, 17.57], [2.52, 0.0, 17.93], [0.0, 2.52, 20.01], [5.09, 0.0, 20.88], [2.55, 2.52, 20.88], [2.58, 5.04, 21.74], [0.15, 2.52, 23.72], [2.58, 5.05, 24.21], [3.9, 2.52, 42.83], [0.22, 1.71, 42.49], [0.22, 3.34, 42.49], [3.82, 0.91, 41.94], [3.81, 4.13, 41.94], [2.84, 2.53, 41.5], [1.23, 2.52, 41.39], [0.27, 3.99, 40.89], [0.27, 1.05, 40.89], [3.74, 3.4, 40.27], [3.74, 1.64, 40.27], [0.21, 2.52, 39.88], [1.23, 0.0, 39.55], [2.75, 4.16, 39.15], [2.75, 0.89, 39.15], [1.16, 3.59, 38.51], [1.16, 1.47, 38.51], [0.2, 0.0, 38.06], [3.57, 0.01, 37.92], [2.6, 1.46, 37.47], [2.6, 3.57, 37.46], [1.03, 0.89, 36.81], [1.04, 4.16, 36.8], [2.56, 0.01, 36.43], [3.59, 2.52, 36.05], [0.07, 1.64, 35.67], [0.07, 3.41, 35.67], [3.54, 1.07, 35.01], [3.54, 3.99, 35.02], [2.58, 2.52, 34.56], [0.91, 2.53, 34.42], [-0.06, 3.98, 33.97], [-0.06, 1.05, 33.97], [3.41, 3.41, 33.32], [3.42, 1.64, 33.31], [-0.1, 2.53, 32.94], [0.93, 5.04, 32.56], [2.46, 4.16, 32.18], [2.45, 0.89, 32.18], [0.88, 3.59, 31.52], [0.88, 1.47, 31.52], [-0.08, 0.0, 31.07], [3.29, 0.01, 30.93], [2.32, 1.46, 30.49], [2.32, 3.59, 30.48], [0.76, 0.89, 29.82], [0.76, 4.16, 29.82], [2.28, 0.01, 29.45], [3.3, 2.53, 29.11], [4.82, 1.66, 28.69], [4.82, 3.39, 28.69], [3.25, 1.07, 28.08], [3.26, 3.98, 28.08], [2.3, 2.53, 27.63], [0.67, 2.52, 27.44], [4.73, 4.11, 27.02], [4.73, 0.94, 27.02], [3.27, 3.32, 26.46], [3.27, 1.73, 26.46], [4.71, 2.53, 26.01]], "largest_force_eV_per_A": 0.045}, "run_times": ["structure search with the learned potential PET-MAD and D3 (76 atoms): 242 s on 16 vCPUs (AMD EPYC).", "r²SCAN+rVV10 potentials and edges of a bulk crystal in our DFT code, 2 runs (8 to 12 atoms): 4 to 6 s each on 16 vCPUs (AMD EPYC).", "HSE06 band edges of a bulk crystal in our DFT code, 2 runs (8 to 12 atoms): 7 to 8 s each on 16 vCPUs (AMD EPYC, Intel Xeon).", "r²SCAN+rVV10 relaxation of a slab in our DFT code, 3 runs (16 to 76 atoms): 20 to 138 s each on 16 vCPUs (AMD EPYC).", "r²SCAN+rVV10 single point of a slab in our DFT code, 3 runs (16 to 76 atoms): 16 to 49 s each on 16 vCPUs (AMD EPYC, Intel Xeon)."]}